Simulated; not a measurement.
{"series": "Adsorption of the chlorosilanes on hydroxylated wurtzite ZnO(10-10), with 3.0 terminal OH, 3.0 bridging OH and 3.0 H₂O per nm², beyond DFT", "what_changes": "the number of Cl", "about": "These values are gathered from the members' own records, and the series may have further members that aren't given here. A pair of members is compared in the methods that have both. The methods disagree on it if two put it in opposite orders, each by more than any stated margin, and it's otherwise too close to tell if one is within that margin. Signs are counted likewise. A percentage is null where the mean size is within the margin. Agreement between methods doesn't show that they're right.", "quantities": [{"quantity": "adsorption energy, in eV", "methods_and_checks": ["Plane-wave PAW DFT, with one adsorbate in a periodic slab's cell. A learned potential proposed the poses, r²SCAN+rVV10 relaxed the best, and the other functionals took its lowest structure, which they relaxed again on metals and left as it was elsewhere, so another form may be lower in them. Each value is for the lowest structure found in which the adsorbate stays whole, counted from the clean slab and the free adsorbate, and is negative for binding. A member that reacted in every start, or in effect in its lowest structure, is missing. Reactions weren't searched for and no barrier was calculated, so a member with no remark on a lower product may be only metastable too. Members can also differ in their cell, as each one's coverage shows, and unlike surfaces in their slab's thickness and in how fully they're ended. The methods beyond DFT are single points on r²SCAN+rVV10's structures. The RPA takes the whole slab and PBEsol's orbitals, and rSE adds renormalised single excitations. A CCSD(T)-corrected value is RPA+rSE's on the slab, or failing that r²SCAN+rVV10's, plus CCSD(T)'s difference from it on a capped cluster."], "members": [{"member": "SiH4", "note": "0.7 per nm²; no bond to the surface; in r²SCAN+rVV10 its class is unchecked against measurements; in RPA+rSE its class is unchecked against measurements", "RPA+rSE": -0.28, "RPA": -0.17, "r²SCAN+rVV10": -0.32, "rev-vdW-DF2": -0.25, "RPBE-D3": -0.32, "HSE06-D3": -0.34, "ωB97M-V": -0.32}, {"member": "SiCl4", "note": "0.7 per nm²; Si bonded to the surface's O at 1.75 Å, hydrogen-bonded, with 1 Si–Cl bond much stretched, with 1 O–H bond of the slab opened; the search also met a lower product of a reaction, at -1.76 eV in r²SCAN+rVV10; in r²SCAN+rVV10 its class is unchecked against measurements; its own record has a doubt; in RPA+rSE its class is unchecked against measurements; a value beyond DFT has a doubt", "RPA+rSE": -0.76, "RPA": -0.27, "r²SCAN+rVV10": -0.87, "rev-vdW-DF2": -0.37, "RPBE-D3": -0.18, "HSE06-D3": -0.86, "ωB97M-V": -0.94}], "agreement": {"margin": 0.05, "all methods": {"on_each_member's_sign": {"agree": 2, "disagree": 0}, "on_each_pair's_order": {"agree": 0, "disagree": 1}}, "RPA against RPA+rSE": {"on_each_member's_sign": {"agree": 2, "disagree": 0}, "on_each_pair's_order": {"agree": 1, "disagree": 0}, "mean_difference": 0.3, "mean_absolute_difference_as_percent_of_the_mean_size": 57.7, "mean_absolute_difference_in_changes_between_members_as_percent_of_their_mean_size": 79.2}, "r²SCAN+rVV10 against RPA+rSE": {"on_each_member's_sign": {"agree": 2, "disagree": 0}, "on_each_pair's_order": {"agree": 1, "disagree": 0}, "mean_difference": -0.075, "mean_absolute_difference_as_percent_of_the_mean_size": 14.4, "mean_absolute_difference_in_changes_between_members_as_percent_of_their_mean_size": 14.6}, "rev-vdW-DF2 against RPA+rSE": {"on_each_member's_sign": {"agree": 2, "disagree": 0}, "on_each_pair's_order": {"agree": 1, "disagree": 0}, "mean_difference": 0.21, "mean_absolute_difference_as_percent_of_the_mean_size": 40.4, "mean_absolute_difference_in_changes_between_members_as_percent_of_their_mean_size": 75.0}, "RPBE-D3 against RPA+rSE": {"on_each_member's_sign": {"agree": 2, "disagree": 0}, "on_each_pair's_order": {"agree": 0, "disagree": 1}, "mean_difference": 0.27, "mean_absolute_difference_as_percent_of_the_mean_size": 59.6, "mean_absolute_difference_in_changes_between_members_as_percent_of_their_mean_size": 129.2}, "HSE06-D3 against RPA+rSE": {"on_each_member's_sign": {"agree": 2, "disagree": 0}, "on_each_pair's_order": {"agree": 1, "disagree": 0}, "mean_difference": -0.08, "mean_absolute_difference_as_percent_of_the_mean_size": 15.4, "mean_absolute_difference_in_changes_between_members_as_percent_of_their_mean_size": 8.3}, "ωB97M-V against RPA+rSE": {"on_each_member's_sign": {"agree": 2, "disagree": 0}, "on_each_pair's_order": {"agree": 1, "disagree": 0}, "mean_difference": -0.11, "mean_absolute_difference_as_percent_of_the_mean_size": 21.2, "mean_absolute_difference_in_changes_between_members_as_percent_of_their_mean_size": 29.2}}}]}